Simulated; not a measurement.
{"material": "Pm-3m YMg(111) on P2₁ Te₂O₅(001)", "family": "metals on semiconductors and insulators", "design": {"substrate": "Te2O5", "film": "YMg", "fit": 1}, "method": "Our DFT code. r²SCAN+rVV10 with PAW at 480 eV and a dipole correction, on two stoichiometric slabs that meet at one interface, in vacuum. A metal's slab is about 12 Å thick, and another's about 18 to 22 Å, or less in the densest crystals. The learned potential PET-MAD, with D3, thins the strained film, relaxes each slab's far face, and searches the placings of a few stored endings. It moves a magnetic metal, and some other magnets, only as a whole, and those thin as a usual metal does. For up to three pairs of endings, DFT then relaxes up to 6 Å on each side of the interface, with the rest of the film rigid, and the same atoms of each slab alone. The values are those of the pair with the highest work of separation less the cost of its two cuts, which is the potential's less what the bare slabs gain in DFT. Band edges are the unstrained bulk crystals' in HSE06, plus spin–orbit shifts from r²SCAN in VASP where an element is as heavy as Cu (in a magnet, only with Se, Br, Te or I). They are lined up by the atoms' potentials in each slab's middle, and followed to the interface along any field there. Where a metal's carriers enter r²SCAN's own bands, they are read just behind the relaxed atoms. The crystals were relaxed once beforehand in VASP's r²SCAN+rVV10, and PET-MAD ranked their faces.", "check_against_measurements": {"summary": "The barriers were compared with published measurements on 249 pairs, whatever face was measured and with a pair's two barriers related by its measured gap, and were 0.45 eV off for electrons and 0.53 for holes (root mean square), with the largest misses on wide gaps. Their differences between two substrates under one metal beat predicting none, though for electrons only narrowly without the gaps of over 5 eV, but those between two metals on one substrate didn't: they were 0.44 eV off against 0.38, though 70% of those measured at 0.2 eV or more had the right sign. The works were compared with those of 62 pairs, mostly from liquid drops on ceramics or glass and then raised by 28% (the median by which the solid metals' calculated surface energies exceed their liquids' measured surface tensions), and were 0.76 J/m² too high on average, most of all on nitrides, SiC and diamond, and their differences were worse than predicting none (1.04 against 0.54 J/m²). The dipole is unchecked. Where two metals' barriers were calculated to differ by 0.65 eV or more, the measured difference was typically a third of that, so a ranking of metals is the calculation's, and may not hold in real contacts. The 25 electron barriers that were calculated at 0.6 eV or less, with 1.5 eV or more for holes, were 0.5 eV too low on average. About a fifth of the library was added after this comparison: most of its magnets, ordered alloys and semimetals, every crystal of over 24 atoms, and those with Pr, Nd or a noble gas. Eleven electron barriers with those metals, seven of them Cr's, were then 0.77 eV off, or 0.43 without Cr on BN, which was 2.2 eV too low. Three more were stopped unfinished.", "properties": {"electron barrier": {"bar": "missed, with an error in a change of substrate of 0.63 eV, against a bar of 0.40 and 1.31 for predicting no change", "least_change_taken_as_resolved": "0.65 eV"}, "hole barrier": {"bar": "missed, with an error in a change of substrate of 0.80 eV, against a bar of 0.40 and 1.71 for predicting no change", "least_change_taken_as_resolved": "0.8 eV"}}, "failed": {"a barrier's change between two metals on one substrate": "an error of 0.44 eV, against a bar of 0.40 and 0.38 for predicting no change", "work of separation": "an error in a change of 1.04 J/m², against a bar of 0.45 and 0.54 for predicting no change"}}, "known_limit": "Against measurements of liquid metals on crystals with a gap, this method's works of separation did worse than predicting no change. They are those of ideal, clean faces, and can be many times the measured ones, above all on diamond, SiC and nitrides.", "no_result": "In the learned potential PET-MAD the two crystals' atoms mix at once, so the search found no abrupt interface.", "run_times": ["HSE06 band edges of a bulk crystal in our DFT code (14 atoms): 17 s on 16 vCPUs (AMD EPYC).", "r²SCAN+rVV10 potentials and edges of a bulk crystal in our DFT code (14 atoms): 13 s on 16 vCPUs (AMD EPYC)."]}